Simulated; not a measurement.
{"formula": "Ti2O(PO4)2", "space_group": "C2/m", "property": "orbital make-up of the electronic states", "method": {"name": "r²SCAN, with Löwdin's projections of the states", "program": "our DFT code", "known_error": "In our tests on 61 crystals, our DFT code and VASP agreed within 0.05 eV on a centre and 1 point on a share nine times in ten, but another choice of orbitals often changes a share by 10 to 60% of itself, and typically moves a centre by 0.1 eV, or by 0.3 for an early metal's d and 0.7 for a metal's p."}, "notes": ["Our DFT code projects the states on free atoms' orbitals, made orthogonal by Löwdin's method, and our own script averages over energy, so counts and shares are approximate.", "A shell's centre is the mean energy of the middle 80% of its filled states, over all its element's atoms, and its marks are the means around their 10% and 90% points. Its count includes its share of the bonds, so a formally empty shell has one too.", "What a shell has below the lowest energy that is counted, as in the 2s bands of N, O and F, is left out, so its count can be short.", "Energies are from the valence-band top, and states are counted down to −12 eV. A shell may have gaps between its marks, so its centre is a mean and needn't be a level. Weight in a distant band can pull a mark far out, and the centre too.", "The shares of the highest filled and the lowest empty state are means over any states that are degenerate with them. Those within 0.3 eV can differ, since a flatter band nearby can outweigh that state.", "The rest of the states lies in shells that aren't named, such as most elements' outer s, or in no orbital, as between the atoms. Most metals' empty p shells aren't projected on, so their neighbours' counts and shares take in part of that weight.", "The remaining notes are on the crystal's structure and ground state.", "In a wide-gap oxide of Ti, V, Nb, Ta, Mo or W, the gap in r²SCAN is typically 0 to 15% below the measured edge of absorption, by our tests."], "structure": {"cell": {"a": 13.133, "b": 6.316, "c": 9.647, "beta": 131.81}, "sites": [["Ti", "4i", 0.0533, 0, 0.4053], ["Ti", "4i", 0.3163, 0, 0.8604], ["P", "4i", 0.1685, 0, 0.0391], ["P", "4i", 0.4074, 0, 0.6577], ["O", "4i", 0.0249, 0, 0.8448], ["O", "4i", 0.1143, 0, 0.659], ["O", "4i", 0.2616, 0, 0.5887], ["O", "4i", 0.2765, 0, 0.0219], ["O", "4i", 0.4851, 0, 0.8687], ["O", "8j", 0.0665, 0.3049, 0.4051], ["O", "8j", 0.1841, 0.1972, 0.1444]], "relaxed_in": "r²SCAN", "starting_structure": "a guess, made by putting other elements into another crystal's structure, and relaxing or resizing it with learned potentials"}, "values": {"filled_shells": {"Ti 3d": {"electrons_per_atom": 1.9, "centre_eV": -3.64, "lower_mark_eV": -6.6, "upper_mark_eV": -1.3}, "P 3p": {"electrons_per_atom": 1.0, "centre_eV": -5.22, "lower_mark_eV": -6.3, "upper_mark_eV": -2.4}, "O 2p": {"electrons_per_atom": 4.9, "centre_eV": -2.9, "lower_mark_eV": -6.4, "upper_mark_eV": -0.6}}, "shares_within_0.3_eV_of_the_valence_band_top_percent": {"O 2p": 98, "Ti 3d": 1, "the rest": 1}, "shares_within_0.3_eV_of_the_conduction_band_bottom_percent": {"Ti 3d": 84, "O 2p": 11, "P 3p": 2, "the rest": 3}, "shares_of_the_highest_filled_state_percent": {"O 2p": 99, "the rest": 1}, "shares_of_the_lowest_empty_state_percent": {"Ti 3d": 86, "O 2p": 10, "P 3p": 2, "the rest": 2}}, "ground_state": {"method": "r²SCAN", "program": "our DFT code", "energy_above_hull_meV_per_atom": 0, "magnetic_order": "none"}, "run_times": {"this_property": ["Our DFT code, r²SCAN single point with density of states (26 atoms, 5×5×5 k-mesh, 11×11×11 k-mesh for the density of states): 82 s on 16 vCPUs (AMD EPYC)."]}}